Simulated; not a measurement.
{"formula": "EuGdSe2", "space_group": "R-3m", "property": "orbital make-up of the electronic states", "method": {"name": "r²SCAN+rVV10, with Löwdin's projections of the states", "program": "our DFT code", "known_error": "In our tests on 61 crystals, our DFT code and VASP agreed within 0.05 eV on a centre and 1 point on a share nine times in ten, but another choice of orbitals often changes a share by 10 to 60% of itself, and typically moves a centre by 0.1 eV, or by 0.3 for an early metal's d and 0.7 for a metal's p."}, "notes": ["Our DFT code projects the states on free atoms' orbitals, made orthogonal by Löwdin's method, and our own script averages over energy, so counts and shares are approximate.", "A shell's centre is the mean energy of the middle 80% of its filled states, over all its element's atoms, and its marks are the means around their 10% and 90% points. Its count includes its share of the bonds, so a formally empty shell has one too.", "r²SCAN puts Gd's filled 4f states about 3 eV too high, and its empty ones too low.", "Energies are from the Fermi level, and states are counted down to −12 eV, or −17 for Eu 5d, Gd 5d and Se 4p. A shell may have gaps between its marks, so its centre is a mean and needn't be a level. Weight in a distant band can pull a mark far out, and the centre too.", "Densities of states are of both spins, and are converged to about 5%, except beside narrow peaks and in dips. Those at the Fermi level are averaged over about 0.1 eV, so beside a steep edge they take in its tail.", "The rest of the states lies in shells that aren't named, such as most elements' outer s, or in no orbital, as between the atoms. Most metals' empty p shells aren't projected on, so their neighbours' counts and shares take in part of that weight.", "The d shells of Eu and Gd are wide enough to take in part of the neighbours' states, so their weight in the filled states and at the Fermi level can be too high.", "The remaining notes are on the crystal's structure and ground state.", "r²SCAN puts Eu's filled 4f levels too high, which narrows the gap of a compound of divalent Eu or closes it, and its volume can be 5% too small."], "caution": "The crystal's structure or ground state is in some doubt; see the notes after the results.", "structure": {"cell": {"a": 4.159, "c": 20.696}, "sites": [["Eu", "3a", 0, 0, 0], ["Gd", "3b", 0, 0, 0.5], ["Se", "6c", 0, 0, 0.2467]], "relaxed_in": "r²SCAN+rVV10", "starting_structure": "a guess, made by putting other elements into another crystal's structure, and relaxing or resizing it with learned potentials"}, "values": {"filled_shells": {"Eu 5d": {"electrons_per_atom": 1.6, "centre_eV": null, "lower_mark_eV": null, "upper_mark_eV": -0.5}, "Eu 4f": {"electrons_per_atom": 6.9, "centre_eV": -0.64, "lower_mark_eV": -0.7, "upper_mark_eV": -0.5}, "Gd 5d": {"electrons_per_atom": 2.1, "centre_eV": null, "lower_mark_eV": null, "upper_mark_eV": -0.3}, "Gd 4f": {"electrons_per_atom": 7.1, "centre_eV": -6.32, "lower_mark_eV": -6.4, "upper_mark_eV": -6.2}, "Se 4p": {"electrons_per_atom": 4.5, "centre_eV": -4.58, "lower_mark_eV": -5.7, "upper_mark_eV": -3.7}}, "states_at_the_fermi_level_per_eV_per_atom": 0.42, "mean_states_per_eV_per_atom_in_ranges_from_the_fermi_level": {"−1.5 to 0 eV": 1.33, "−0.3 to 0 eV": 0.38, "0 to 0.3 eV": 0.49, "0 to 1.5 eV": 1.55}, "shares_at_the_fermi_level_percent": {"Gd 5d": 42, "Eu 5d": 26, "Gd 4f": 11, "Eu 4f": 10, "Se 4p": 7, "the rest": 4}, "states_at_the_fermi_level_per_eV_per_atom_of_its_element": {"Eu 5d": 0.44, "Eu 4f": 0.16, "Gd 5d": 0.7, "Gd 4f": 0.19, "Se 4p": 0.058}}, "ground_state": {"method": "r²SCAN+rVV10", "program": "our DFT code", "energy_above_hull_meV_per_atom": 1, "magnetic_order": "ferrimagnetic", "kind_of_order_is_decided_in_this_method": false}, "notes_on_the_results": {"notes": ["Part of Eu 5d lies far down, among the s bands, which pull its lower mark down to −13.9 eV, and can pull its centre too, which comes out at −4.84 eV, so neither is given as a value.", "Part of Gd 5d lies far down, among the s bands, which pull its lower mark down to −10.8 eV, and can pull its centre too, which comes out at −3.93 eV, so neither is given as a value.", "Within 1.5 eV of the Fermi level the density of states, per eV and atom and averaged over about 0.1 eV, is highest (7.00) at −0.65 eV. It stays above half of that from −0.78 to −0.53 eV. Unaveraged, it is under 0.002, as in a gap or a very light band, from about −2.93 to −1.43 eV.", "These states are calculated without spin–orbit coupling, which would split Eu 4f, Gd 4f and Se 4p.", "The remaining notes are on the crystal's structure and ground state.", "The magnetic order is undecided, since the lowest states are too close to rank with confidence.", "r²SCAN+rVV10 can choose the wrong magnetic order in a metal."]}, "run_times": {"this_property": ["Our DFT code, r²SCAN+rVV10 single point with density of states, 2 runs (4 atoms, 19×19×19 k-mesh for the density of states, spin-polarised): 3.4 min (10×10×10 k-mesh) and 6.9 min (15×15×15 k-mesh) on 16 vCPUs."]}}